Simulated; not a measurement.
{"material": "P6₃mc ZnO(0001)A on Pnma Ca₃SiO(110)", "family": "junctions of semiconductors and insulators", "design": {"substrate": "Ca3SiO", "film": "ZnO", "fit": 1}, "method": "One abrupt interface between two stoichiometric slabs in vacuum, at 0 K, with the film strained to the substrate. Indices are on the axes of each space group's standard setting. Each crystal was relaxed beforehand in r²SCAN+rVV10 in VASP. The learned potential PET-MAD ranked its faces and endings, and with D3 chose the arrangement, and but for magnetic metals and some other magnets set the film's thinning and inner displacements and each slab's far face, which DFT holds as they are. r²SCAN+rVV10 in our DFT code (PAW, 480 eV, dipole correction) relaxed up to 6 Å on each side of the interface, and the same atoms of each slab alone, for up to three pairs of endings. The values are those of the pair with the highest work of separation less the cost of its two cuts, which is the potential's less what the bare slabs gain in DFT. Band edges are those of the unstrained bulk crystals in HSE06, plus any spin–orbit shift from r²SCAN in VASP, lined up by the atoms' potentials in each slab's middle, and followed to the interface along any field there.", "check_against_measurements": {"summary": "The valence offsets were compared with published measurements on 103 pairs, whatever face was measured, and the conduction offsets on 40, many of them derived from measured gaps. They were 0.91 and 0.93 eV off (root mean square). Half of the valence offsets were within 0.38 eV, but 19 missed by over 1 eV, and the worst by 3.9 eV. Sorted afterwards, those with a face that is said to be made neutral by a partly filled plane, or with a warning of a field, did no better than predicting no change, and those with a gap of over 6 eV were about 1.2 eV off. The work and the dipole are unchecked. About a fifth of the library was added after this comparison: most of its magnets, ordered alloys and semimetals, every crystal of over 24 atoms, and those with Pr, Nd or a noble gas.", "properties": {"valence offset": {"bar": "missed, with a mean error in a change of 0.92 eV, against a bar of 0.35 and 1.76 for predicting no change", "least_change_taken_as_resolved": "0.95 eV"}, "conduction offset": {"bar": "missed, with a mean error in a change of 0.70 eV, against a bar of 0.35 and 1.42 for predicting no change", "least_change_taken_as_resolved": "0.95 eV"}}}, "warnings": ["Nothing tests how far the two crystals would react in time, or whether this interface could be grown. Other faces, endings or oxygen contents can give very different values."], "caution": "Some of these results are doubtful; see the notes after them.", "substrate": {"formula": "Ca3SiO", "space_group": "Pnma", "lattice_lengths_A": [6.632, 9.374, 6.652], "face": "(110)", "cells_in_the_ending": 1, "outer_planes_before_relaxing": "Ca₃Si, O₂ at 1.4 Å, Ca₆Si₂ at 2.8 Å (the cut goes through a plane of Ca₆Si₂, and leaves it partly filled, with Ca₃Si)", "on_the_relaxed_bare_face": "each element's outermost atom lies at a depth of 0.0 Å for Ca, 0.1 Å for Si and 1.3 Å for O", "hse06_gap_eV": 0.55, "r2scan_rvv10_gap_without_spin_orbit_coupling_eV": 0.27, "spin_orbit_coupling_included": false, "bare_ionisation_energy_eV": 2.55, "bare_electron_affinity_eV": 2.0}, "film": {"formula": "ZnO", "space_group": "P6_3mc", "lattice_lengths_A": [3.232, 3.232, 5.202], "face": "(0001)A", "cells_in_the_ending": 4, "outer_planes_before_relaxing": "Zn₃, O₄ at 0.6 Å, Zn₄ at 2.6 Å", "on_the_relaxed_bare_face": "each element's outermost atom lies at a depth of 0.0 Å for Zn and 0.2 Å for O", "note": "The lattice lengths are the unstrained crystal's, and the bare levels the strained film's.", "hse06_gap_eV": 2.52, "r2scan_rvv10_gap_without_spin_orbit_coupling_eV": 1.19, "spin_orbit_coupling_included": true, "bare_ionisation_energy_eV": 6.31, "bare_electron_affinity_eV": 3.79}, "fit": "8 cells of ZnO(0001)A on 1 of Ca₃SiO(110), with [11-20] along [001], in 76.4 Å² and 234 atoms; the film is strained by +2.9% and +2.6% in the plane and −2.9% along its normal", "values": {"valence_offset_eV": -2.46, "conduction_offset_eV": -0.49, "work_of_separation_J_per_m2": 2.29, "shortest_distance_across_A": 2.27, "interface_dipole_eV": 1.3, "alignment": "staggered (type II), with the lower conduction edge in ZnO and the higher valence edge in Ca₃SiO"}, "standard_errors": {"work_of_separation_J_per_m2": 0.04, "valence_offset_eV": 0.2, "conduction_offset_eV": 0.2, "interface_dipole_eV": 0.2, "shortest_distance_across_A": 0.03}, "definitions": {"valence_offset_eV": "The film's valence edge less the substrate's.", "conduction_offset_eV": "The film's conduction edge less the substrate's.", "work_of_separation_J_per_m2": "The energy to part the interface into two relaxed slabs, with the film still strained.", "shortest_distance_across_A": "The shortest distance between an atom of the substrate and one of the film.", "interface_dipole_eV": "How far joining raises the film's levels against the substrate's, from where a common vacuum level puts them.", "standard_errors": "Rough allowances for tied endings, a field in a slab, charge in r²SCAN's bands or a semimetal's gap on the k-mesh. They aren't statistical, and leave out the method's own error."}, "search": ["the learned potential PET-MAD, with D3's dispersion, relaxed 96 placings of 6 pairs of endings, and has a work of separation of 2.33 J/m² for this one", "Ca₃SiO ends, before relaxing and in one cell of its face, in Ca₃Si, O₂ at 1.4 Å, Ca₆Si₂ at 2.8 Å (the cut goes through a plane of Ca₆Si₂, and leaves it partly filled, with Ca₃Si)", "ZnO(0001)A is made neutral by a partly filled outer plane, and ends, before relaxing and in 4 cells of its face, in Zn₃, O₄ at 0.6 Å, Zn₄ at 2.6 Å"], "other_endings": ["in the same DFT with Ca₃SiO ending in Ca₃Si, O₂ at 1.4 Å, Ca₆Si₂ at 2.7 Å (the cut goes through a plane of Ca₆Si₂, and leaves it partly filled, with Ca₃Si), which ranks 0.07 J/m² behind: valence offset −2.45 eV, conduction offset −0.48 eV, dipole +1.31 eV and work of separation 2.26 J/m², with a bare ionisation energy of 2.56 eV for Ca₃SiO and O–Ca nearest across (its joined cell's furthest atom, of Ca, moved 2.06 Å; less sure, for charge in r²SCAN's own bands, states deep in a bare slab's gap, a rearranged joined cell and a rearranged bare slab)", "in the same DFT with Ca₃SiO ending in Ca₃Si, O₂ at 1.5 Å, Ca₆Si₂ at 2.8 Å (the cut goes through a plane of Ca₆Si₂, and leaves it partly filled, with Ca₃Si), which ranks 0.09 J/m² behind: valence offset −2.47 eV, conduction offset −0.50 eV, dipole +1.29 eV and work of separation 2.21 J/m², with a bare ionisation energy of 2.55 eV for Ca₃SiO and O–Ca nearest across (its joined cell's furthest atom, of Ca, moved 1.98 Å; less sure, for charge in r²SCAN's own bands, states deep in a bare slab's gap and a rearranged joined cell)", "another pair of endings ties with the first, in this ranking or in the potential's alone, so its values could have come first"], "bonding": "shortest distance across 2.27 Å (O–Ca, the film's atom first); contacts within 1.17 times their covalent radii and 0.7 Å of both atoms' shortest: O–Ca 11.8 per nm² at 2.27–2.52 Å, Zn–Si 3.9 per nm² at 2.41–2.50 Å, Zn–Ca 3.9 per nm² at 2.72–2.94 Å", "structure": {"cell_A": [[6.652, 0.0, 0.0], [0.0, 11.483, 0.0], [0.0, 0.0, 60.48]], "symbols": "Ca Ca Si Ca O O Ca Ca Si Ca Ca Si Ca Ca O O Ca Ca Si Ca Ca Si Ca Ca O O Ca Ca Si Ca Ca Si Ca Ca O O Ca Ca Si Ca Ca Si Ca Ca O O Ca Ca Si Ca Ca Si Ca Ca O O Ca Ca Si Ca Ca Si Ca Ca O O Ca Ca Si Ca Ca Si Ca Ca O O Ca Ca Si Ca Ca Si Ca Ca O O Ca Si Ca Ca Zn O O O O Zn Zn Zn Zn O O O O Zn Zn Zn Zn O O O O Zn Zn Zn Zn O O O O Zn Zn Zn Zn O O O O Zn Zn Zn Zn O O O O Zn Zn Zn Zn O O O O Zn Zn Zn Zn O O O O Zn Zn Zn Zn O O O O Zn Zn Zn Zn O O O O Zn Zn Zn Zn O O O O Zn Zn Zn Zn O O O O Zn Zn Zn Zn O O O O Zn Zn Zn Zn O O O O Zn Zn Zn Zn O O O O Zn Zn Zn Zn O O O O Zn Zn Zn Zn O O O O Zn Zn Zn Zn O O O O Zn Zn Zn", "substrate_atoms": 90, "positions_from_the_learned_potential_A": [[5.4, 5.03, 6.87], [2.93, 7.65, 6.66], [6.51, 7.64, 6.76], [5.4, 10.34, 6.68], [6.63, 11.4, 8.05], [3.45, 5.81, 7.92], [1.7, 1.02, 8.81], [4.79, 7.08, 9.32], [6.56, 3.7, 9.35], [0.45, 9.51, 9.17], [3.51, 3.98, 9.37], [3.44, 9.74, 9.21], [1.38, 6.29, 9.08], [5.17, 0.86, 9.43], [3.3, 1.93, 10.49], [0.04, 7.64, 10.61], [1.58, 2.89, 11.77], [5.19, 8.86, 11.93], [3.32, 5.71, 11.94], [3.07, 11.46, 11.84], [6.44, 5.73, 11.92], [0.03, 0.03, 12.02], [1.83, 8.36, 11.9], [4.95, 2.76, 12.03], [0.0, 3.82, 13.26], [3.33, 9.56, 13.26], [1.71, 4.88, 14.48], [4.95, 10.67, 14.56], [0.0, 7.64, 14.6], [0.22, 1.9, 14.61], [3.54, 7.65, 14.61], [3.33, 1.92, 14.62], [1.62, 10.37, 14.66], [5.03, 4.68, 14.74], [3.33, 5.73, 15.96], [0.0, 11.48, 15.96], [1.62, 6.79, 17.19], [5.03, 1.1, 17.26], [3.32, 9.55, 17.3], [3.11, 3.82, 17.31], [6.43, 9.56, 17.32], [6.65, 3.83, 17.33], [1.71, 0.8, 17.37], [4.95, 6.59, 17.44], [0.0, 7.65, 18.67], [3.33, 1.91, 18.67], [1.71, 8.71, 19.9], [4.95, 3.02, 19.97], [0.0, 11.47, 20.01], [0.22, 5.73, 20.02], [3.54, 11.48, 20.03], [3.33, 5.75, 20.04], [1.62, 2.71, 20.08], [5.03, 8.51, 20.15], [3.33, 9.56, 21.38], [0.0, 3.82, 21.38], [1.62, 10.62, 22.61], [5.03, 4.93, 22.68], [3.32, 1.9, 22.72], [3.11, 7.65, 22.73], [6.43, 1.91, 22.73], [6.65, 7.66, 22.74], [1.71, 4.63, 22.78], [4.95, 10.42, 22.86], [0.0, 11.48, 24.08], [3.33, 5.74, 24.08], [1.68, 1.05, 25.39], [4.88, 6.88, 25.48], [6.65, 3.79, 25.34], [0.21, 9.56, 25.44], [3.54, 3.8, 25.45], [3.32, 9.59, 25.38], [1.56, 6.5, 25.47], [5.01, 0.84, 25.58], [3.34, 1.87, 26.9], [0.01, 7.67, 26.76], [1.59, 2.99, 28.12], [5.22, 8.94, 28.27], [3.32, 5.6, 27.81], [3.11, 11.34, 28.19], [6.48, 5.73, 28.21], [0.07, 0.1, 27.93], [1.79, 8.48, 28.17], [5.06, 2.78, 28.31], [6.64, 3.84, 29.37], [3.38, 9.41, 29.42], [0.08, 4.23, 31.58], [0.04, 7.64, 30.47], [3.49, 6.67, 30.43], [3.4, 9.8, 31.66], [5.07, 8.86, 53.82], [0.18, 2.22, 53.03], [5.07, 10.66, 53.04], [3.3, 2.22, 53.04], [1.74, 10.77, 52.94], [3.28, 9.89, 52.33], [5.07, 1.2, 52.66], [0.2, 9.89, 52.33], [1.74, 1.06, 52.33], [3.4, 9.82, 50.38], [5.07, 1.2, 50.61], [0.07, 9.82, 50.38], [1.74, 1.21, 50.38], [0.05, 2.14, 49.9], [5.07, 10.8, 49.91], [3.43, 2.14, 49.9], [1.74, 10.77, 49.86], [0.08, 2.16, 47.91], [5.06, 10.77, 47.91], [3.4, 2.16, 47.91], [1.74, 10.77, 47.91], [3.4, 9.82, 47.38], [5.06, 1.2, 47.38], [0.08, 9.82, 47.38], [1.74, 1.2, 47.38], [3.4, 9.82, 45.39], [5.07, 1.21, 45.39], [0.08, 9.82, 45.39], [1.74, 1.21, 45.39], [0.08, 2.16, 44.86], [5.06, 10.77, 44.86], [3.4, 2.16, 44.86], [1.74, 10.77, 44.86], [0.08, 2.16, 42.86], [5.06, 10.77, 42.86], [3.4, 2.16, 42.86], [1.74, 10.77, 42.86], [3.4, 9.82, 42.33], [5.06, 1.2, 42.33], [0.08, 9.82, 42.33], [1.74, 1.2, 42.33], [3.4, 9.82, 40.34], [5.07, 1.21, 40.34], [0.08, 9.82, 40.34], [1.74, 1.21, 40.34], [0.08, 2.16, 39.81], [5.06, 10.77, 39.81], [3.4, 2.16, 39.81], [1.74, 10.77, 39.81], [0.08, 2.16, 37.82], [5.06, 10.77, 37.82], [3.4, 2.16, 37.82], [1.74, 10.77, 37.82], [3.4, 9.82, 37.28], [5.06, 1.2, 37.28], [0.08, 9.82, 37.28], [1.74, 1.2, 37.28], [3.39, 9.8, 35.22], [5.08, 1.18, 35.21], [0.07, 9.92, 35.35], [1.72, 1.18, 35.22], [0.08, 2.2, 34.77], [5.07, 10.69, 34.68], [3.4, 2.11, 34.89], [1.72, 10.7, 34.67], [0.08, 2.2, 32.71], [5.16, 10.8, 32.65], [3.4, 2.14, 32.73], [1.63, 10.8, 32.64], [5.12, 1.2, 32.58], [0.07, 9.71, 31.95], [1.7, 1.2, 32.51], [1.74, 3.12, 53.82], [3.51, 7.96, 53.03], [1.74, 4.91, 53.04], [6.62, 7.96, 53.04], [5.07, 5.03, 52.94], [6.61, 4.15, 52.33], [1.74, 6.95, 52.66], [3.53, 4.15, 52.33], [5.07, 6.8, 52.33], [0.08, 4.07, 50.38], [1.74, 6.95, 50.61], [3.4, 4.07, 50.38], [5.07, 6.95, 50.38], [3.37, 7.88, 49.9], [1.74, 5.06, 49.91], [0.1, 7.88, 49.9], [5.06, 5.03, 49.86], [3.4, 7.9, 47.91], [1.74, 5.03, 47.91], [0.08, 7.9, 47.91], [5.06, 5.03, 47.91], [0.08, 4.07, 47.38], [1.74, 6.95, 47.38], [3.4, 4.07, 47.38], [5.06, 6.95, 47.38], [0.08, 4.08, 45.39], [1.74, 6.95, 45.39], [3.4, 4.08, 45.39], [5.07, 6.95, 45.39], [3.4, 7.9, 44.86], [1.74, 5.03, 44.86], [0.08, 7.9, 44.86], [5.06, 5.03, 44.86], [3.4, 7.9, 42.86], [1.74, 5.03, 42.86], [0.08, 7.9, 42.86], [5.06, 5.03, 42.86], [0.08, 4.07, 42.33], [1.74, 6.95, 42.33], [3.4, 4.07, 42.33], [5.06, 6.95, 42.33], [0.08, 4.08, 40.34], [1.74, 6.95, 40.34], [3.4, 4.08, 40.34], [5.07, 6.95, 40.34], [3.4, 7.9, 39.81], [1.74, 5.03, 39.81], [0.08, 7.9, 39.81], [5.06, 5.03, 39.81], [3.4, 7.9, 37.82], [1.74, 5.03, 37.82], [0.08, 7.9, 37.82], [5.06, 5.03, 37.82], [0.08, 4.07, 37.28], [1.74, 6.95, 37.28], [3.4, 4.07, 37.28], [5.06, 6.95, 37.28], [0.08, 4.08, 35.28], [1.79, 6.94, 35.31], [3.4, 4.06, 35.2], [5.02, 6.94, 35.29], [3.39, 7.9, 34.68], [1.69, 5.06, 34.78], [0.08, 7.95, 35.14], [5.1, 5.05, 34.79], [3.41, 7.72, 32.61], [1.8, 5.1, 32.74], [0.11, 8.11, 33.25], [4.99, 5.1, 32.74], [1.5, 7.05, 32.41], [3.4, 4.07, 32.77], [5.32, 7.05, 32.5]], "relaxed_positions_A": [[5.4, 5.03, 6.87], [2.93, 7.65, 6.66], [6.51, 7.64, 6.76], [5.4, 10.34, 6.68], [6.63, 11.4, 8.05], [3.45, 5.81, 7.92], [1.7, 1.02, 8.81], [4.79, 7.08, 9.32], [6.56, 3.7, 9.35], [0.45, 9.51, 9.17], [3.51, 3.98, 9.37], [3.44, 9.74, 9.21], [1.38, 6.29, 9.08], [5.17, 0.86, 9.43], [3.3, 1.93, 10.49], [0.04, 7.64, 10.61], [1.58, 2.89, 11.77], [5.19, 8.86, 11.93], [3.32, 5.71, 11.94], [3.07, 11.46, 11.84], [6.44, 5.73, 11.92], [0.03, 0.03, 12.02], [1.83, 8.36, 11.9], [4.95, 2.76, 12.03], [0.0, 3.82, 13.26], [3.33, 9.56, 13.26], [1.71, 4.88, 14.48], [4.95, 10.67, 14.56], [0.0, 7.64, 14.6], [0.22, 1.9, 14.61], [3.54, 7.65, 14.61], [3.33, 1.92, 14.62], [1.62, 10.37, 14.66], [5.03, 4.68, 14.74], [3.33, 5.73, 15.96], [0.0, 11.48, 15.96], [1.62, 6.79, 17.19], [5.03, 1.1, 17.26], [3.32, 9.55, 17.3], [3.11, 3.82, 17.31], [6.43, 9.56, 17.32], [6.65, 3.83, 17.33], [1.71, 0.8, 17.37], [4.95, 6.59, 17.44], [0.0, 7.65, 18.67], [3.33, 1.91, 18.67], [1.71, 8.71, 19.9], [4.95, 3.02, 19.97], [0.0, 11.47, 20.01], [0.22, 5.73, 20.02], [3.54, 11.48, 20.03], [3.33, 5.75, 20.04], [1.62, 2.71, 20.08], [5.03, 8.51, 20.15], [3.33, 9.56, 21.38], [0.0, 3.82, 21.38], [1.62, 10.62, 22.61], [5.03, 4.93, 22.68], [3.32, 1.9, 22.72], [3.11, 7.65, 22.73], [6.43, 1.91, 22.73], [6.65, 7.66, 22.74], [1.71, 4.63, 22.78], [4.95, 10.42, 22.86], [0.0, 11.48, 24.08], [3.33, 5.74, 24.08], [1.68, 1.06, 25.38], [4.91, 6.86, 25.47], [6.65, 3.81, 25.35], [0.19, 9.57, 25.47], [3.5, 3.82, 25.45], [3.33, 9.6, 25.4], [1.58, 6.56, 25.46], [5.0, 0.89, 25.55], [3.33, 1.92, 26.85], [0.02, 7.68, 26.76], [1.58, 3.01, 28.11], [5.19, 8.89, 28.32], [3.32, 5.63, 27.88], [3.14, 11.41, 28.17], [6.5, 5.76, 28.19], [0.04, 0.18, 28.02], [1.86, 8.44, 28.23], [5.04, 2.85, 28.27], [6.63, 3.88, 29.35], [3.38, 9.59, 29.33], [0.07, 4.18, 31.54], [0.1, 7.63, 30.41], [3.39, 5.98, 30.78], [3.37, 9.69, 31.55], [5.06, 8.81, 53.74], [0.17, 2.17, 52.96], [5.06, 10.6, 52.96], [3.29, 2.17, 52.96], [1.73, 10.72, 52.86], [3.27, 9.84, 52.26], [5.06, 1.15, 52.58], [0.19, 9.83, 52.26], [1.73, 1.01, 52.26], [3.4, 9.76, 50.3], [5.06, 1.15, 50.54], [0.07, 9.76, 50.3], [1.73, 1.15, 50.3], [0.04, 2.09, 49.83], [5.06, 10.75, 49.83], [3.42, 2.09, 49.83], [1.73, 10.72, 49.79], [0.07, 2.1, 47.84], [5.06, 10.72, 47.84], [3.39, 2.1, 47.84], [1.73, 10.72, 47.84], [3.39, 9.76, 47.3], [5.06, 1.15, 47.3], [0.07, 9.76, 47.3], [1.73, 1.15, 47.3], [3.39, 9.76, 45.31], [5.06, 1.15, 45.31], [0.07, 9.76, 45.31], [1.73, 1.15, 45.31], [0.07, 2.11, 44.78], [5.06, 10.72, 44.78], [3.39, 2.11, 44.78], [1.73, 10.72, 44.78], [0.07, 2.1, 42.79], [5.06, 10.72, 42.79], [3.39, 2.1, 42.79], [1.73, 10.72, 42.79], [3.39, 9.76, 42.26], [5.06, 1.15, 42.26], [0.07, 9.76, 42.26], [1.73, 1.15, 42.26], [3.39, 9.76, 40.26], [5.06, 1.15, 40.26], [0.07, 9.76, 40.26], [1.73, 1.15, 40.26], [0.07, 2.11, 39.73], [5.06, 10.72, 39.73], [3.39, 2.11, 39.73], [1.73, 10.72, 39.73], [0.07, 2.1, 37.74], [5.06, 10.72, 37.74], [3.39, 2.1, 37.74], [1.73, 10.72, 37.74], [3.39, 9.76, 37.21], [5.06, 1.15, 37.21], [0.07, 9.76, 37.21], [1.73, 1.15, 37.21], [3.39, 9.75, 35.16], [5.09, 1.12, 35.17], [0.07, 9.89, 35.3], [1.7, 1.13, 35.17], [0.07, 2.14, 34.66], [5.07, 10.65, 34.57], [3.39, 1.97, 34.8], [1.71, 10.65, 34.57], [0.06, 2.14, 32.61], [5.14, 10.71, 32.57], [3.39, 1.97, 32.65], [1.62, 10.72, 32.58], [5.13, 1.1, 32.32], [0.06, 9.65, 31.89], [1.65, 1.11, 32.31], [1.73, 3.06, 53.74], [3.5, 7.91, 52.96], [1.73, 4.86, 52.96], [6.62, 7.91, 52.96], [5.06, 4.98, 52.86], [6.6, 4.09, 52.26], [1.73, 6.89, 52.58], [3.52, 4.09, 52.26], [5.06, 6.75, 52.26], [0.07, 4.02, 50.3], [1.73, 6.89, 50.54], [3.39, 4.02, 50.3], [5.06, 6.89, 50.3], [3.37, 7.83, 49.83], [1.73, 5.01, 49.83], [0.1, 7.83, 49.83], [5.06, 4.97, 49.79], [3.39, 7.85, 47.84], [1.73, 4.98, 47.84], [0.07, 7.85, 47.84], [5.06, 4.98, 47.84], [0.07, 4.02, 47.3], [1.73, 6.89, 47.3], [3.39, 4.02, 47.3], [5.06, 6.89, 47.3], [0.07, 4.02, 45.31], [1.73, 6.89, 45.31], [3.39, 4.02, 45.31], [5.06, 6.89, 45.31], [3.39, 7.85, 44.78], [1.73, 4.98, 44.78], [0.07, 7.85, 44.78], [5.06, 4.98, 44.78], [3.39, 7.85, 42.79], [1.73, 4.98, 42.79], [0.07, 7.85, 42.79], [5.06, 4.98, 42.79], [0.07, 4.02, 42.26], [1.73, 6.89, 42.26], [3.39, 4.02, 42.26], [5.06, 6.89, 42.26], [0.07, 4.02, 40.26], [1.73, 6.89, 40.26], [3.39, 4.02, 40.26], [5.06, 6.89, 40.26], [3.39, 7.85, 39.73], [1.73, 4.98, 39.73], [0.07, 7.85, 39.73], [5.06, 4.98, 39.73], [3.39, 7.85, 37.74], [1.73, 4.98, 37.74], [0.07, 7.85, 37.74], [5.06, 4.98, 37.74], [0.07, 4.02, 37.21], [1.73, 6.89, 37.21], [3.39, 4.02, 37.21], [5.06, 6.89, 37.21], [0.07, 4.05, 35.18], [1.78, 6.88, 35.24], [3.4, 3.98, 35.07], [5.01, 6.88, 35.25], [3.4, 7.85, 34.6], [1.69, 5.03, 34.64], [0.07, 7.91, 35.11], [5.11, 5.03, 34.64], [3.4, 7.65, 32.59], [1.89, 5.07, 32.58], [0.07, 8.09, 33.25], [4.91, 5.07, 32.57], [1.47, 7.13, 32.33], [3.4, 3.88, 32.84], [5.33, 7.13, 32.3]], "largest_force_eV_per_A": 0.058}, "notes_on_the_results": {"warnings": ["Ca₃SiO's bare levels, and so the dipole, are those of its partly filled plane, and may be far from a real surface's. So may the line-up, where the crystals hardly bond.", "Alone, the slab of ZnO carries a field, by which its bare levels were moved 1.02 eV.", "Alone, the slab of ZnO has states deep in its gap, as a face that isn't fully reconstructed does. Its bare levels, the dipole and the work may therefore be far from a real surface's, and so may the line-up where the crystals hardly bond.", "In r²SCAN's narrower gaps the two crystals' bands overlap, so charge that passes between them may make the offsets too small.", "The joined cell has rearranged, moving an atom of Ca in Ca₃SiO by 2.0 Å, and another search could end elsewhere.", "The crystals have begun to react or mix, and the values include that. These atoms have lost at least half of their shortest bonds to their own crystal, and are bonded to the other: 1 Ca of Ca₃SiO (from O to O)."]}, "run_times": ["structure search with the learned potential PET-MAD and D3 (234 atoms): 790 s on 16 vCPUs (AMD EPYC).", "r²SCAN+rVV10 potentials and edges of a bulk crystal in our DFT code, 2 runs (4 to 20 atoms): 4 to 6 s each on 16 vCPUs (AMD EPYC).", "HSE06 band edges of a bulk crystal in our DFT code (20 atoms): 9 s on 60 vCPUs (AMD EPYC).", "HSE06 band edges of a bulk crystal in our DFT code (4 atoms): 13 s on 16 vCPUs (Intel Xeon).", "r²SCAN+rVV10 relaxation of a slab in our DFT code, 7 runs (90 to 234 atoms): 116 to 1,815 s each on 16 vCPUs (AMD EPYC, Intel Xeon).", "r²SCAN+rVV10 single point of a slab in our DFT code, 7 runs (90 to 234 atoms): 59 to 496 s each on 16 vCPUs (AMD EPYC, Intel Xeon)."]}